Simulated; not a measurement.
{"property": "nucleation of a metal on a surface: a small cluster, flat against heaped", "metal": "Al", "atoms": 6, "substrate": "bare RuAl(110)", "series": ["Al clusters on bare RuAl(110), by the number of atoms", "Clusters of 6 atoms on bare RuAl(110), by the metal", "Clusters of 6 Al atoms, by the substrate"], "slab": "The slab was cut from the bulk crystal, with 4 atomic layers. The lowest 2 are held at the bulk's places. Its cell has 64 atoms. In r²SCAN+rVV10 this slab is slightly lower with weak magnetic moments, which may be an artefact of the functional.", "method": "Plane-wave PAW DFT, with a dipole correction, a 3×3 k-mesh and 0.15 eV of Gaussian smearing, from which the energies are extrapolated to none. PBEsol (cutoff 420 eV) chose the structures. r²SCAN+rVV10 (450 eV) and RPBE (420 eV) relaxed those again wherever they give a value, with no wider search. All are on r²SCAN+rVV10's lattice. In the DFT code each final energy had a search for lower electronic states with collinear spins, which doesn't try every magnetic order. There is no spin–orbit, zero-point or thermal term, and no vibrations were calculated. The free atom is in each method's lowest state, which needn't be the real atom's.", "search": "The learned potentials PET-MAD-S v1.6.0 and PET-OMat-S v1.0.0 (with D3) and a third one relaxed 530 random, grown and altered starts, and any that split or came within 4.3 Å of its periodic image was dropped. PBEsol at 420 eV on a 2×2 k-mesh shifted off Γ began to relax 22 of their low structures, and went on with 6, of which 3 had the full settings. A potential also chose some of the relaxations' steps, but every structure here ends on DFT's own forces (at most 0.06 eV/Å, or 0.08 in the other relaxed methods).", "definitions": "A cluster is heaped if an atom sits on top of others, or stands over 1.2 Å above one and clearly further from the slab, so an upright one counts. Any other is called flat, and can be tilted, puckered or even three-dimensional. Either may be a saddle. One under which a bond of the slab has parted counts apart, as reacted. Reactions, alloying and defects weren't searched for. But for their difference, the energies are of the lower of flat and heaped, and a positive binding is a gain.", "known_errors": "This method missed our own marks against measurements. In r²SCAN+rVV10, dimers' binding on metals had a median error of 47% (0.09 eV; always guessing the measured median gives 34%), too strong in 6 of 14, with the right sign in 10 of 11 changes over 0.1 eV. Lone atoms' binding, nearly all on metals, had a median error of 26% (0.53 eV; always guessing the measured median gives 15%), too strong in 21 of 26, with the right sign in 48 of 62 changes over 0.1 eV. Whether the flat cluster of six is the lower gave the observed wetting in 50 of 59 pairs, and wrongly said 'wets' in 9 and 'does not wet' in 0, while guessing that metals alone are wetted gets 50. No nitride, silica or passivated face was among these. A search of twice the effort from another seed, on 25 random pairs of this sort, ended over 0.1 eV lower for 8 of 129 structures and as much higher for 1 (by at most 1.2 eV, or 11% of that one's binding against free atoms). It found 6 forms that the first hadn't, and missed 3. With a denser mesh (and a metal one layer thicker) or a wider sheet, the binding per atom of 12 clusters of four against free atoms moved by at most 0.09 eV (2%). Heaped less flat moved by at most 0.11 eV (10% of its mean size), but for one case whose new search missed the lowest heap, by 2.0 eV.", "doubts": ["Some of these results are doubtful; see the notes after them."], "energies_eV": {"heaped less flat, for the whole cluster (positive if flat is lower)": {"PBEsol": 1.29, "r²SCAN+rVV10": 1.31, "RPBE": 0.98}, "binding per atom, against lone adatoms": {"PBEsol": -0.01, "r²SCAN+rVV10": 0.03, "RPBE": 0.02}, "binding of the last atom, against a lone adatom": {"PBEsol": 0.09, "r²SCAN+rVV10": 0.09, "RPBE": 0.13}, "energy per atom over the bulk metal": {"PBEsol": -0.76, "r²SCAN+rVV10": -0.83, "RPBE": -0.63}, "binding per atom, against free atoms": {"PBEsol": 4.57, "r²SCAN+rVV10": 4.56, "RPBE": 3.79}, "binding against two clusters, of 4 and 2 atoms": {"PBEsol": 0.17, "r²SCAN+rVV10": 0.23, "RPBE": 0.17}, "binding against two clusters, of 3 and 3 atoms": {"PBEsol": -0.13, "r²SCAN+rVV10": -0.08, "RPBE": -0.03}}, "agreement_on_the_sign": {"heaped less flat, for the whole cluster (positive if flat is lower)": "all 3 methods agree", "binding per atom, against lone adatoms": "too close to tell, as a value is within 0.04 eV of zero"}, "structures_in_PBEsol": {"surface_cell_ang": [[11.91, 0.0], [-5.95, 8.42]], "flat": {"shape": "planar", "raised_atoms": 0, "distances_between_neighbours_ang": [2.57, 2.62, 2.8, 2.83, 3.05, 3.15], "each_atom's_nearest_in_the_slab_ang": ["Ru 2.39, Ru 2.40", "Ru 2.37, Ru 2.44", "Ru 2.44, Ru 2.45, Al 2.69", "Ru 2.37, Ru 2.51", "Ru 2.63, Al 2.67", "Ru 2.39, Ru 2.48, Al 2.75"], "heights_over_the_clean_slab's_highest_atom_but_H_ang": [1.88, 1.88, 1.95, 1.95, 2.22, 1.9], "largest_move_of_a_slab_atom_but_H_ang": 0.24, "bader_charge_e": 5.08, "atoms'_Hirshfeld_moments_muB": [0.0, 0.0, 0.0, 0.0, 0.0, 0.0], "moment_of_the_cell_muB": 0.0, "work_function_eV": 4.11, "binding_within_the_cluster_lifted_off_and_frozen_eV": 9.76, "binding_of_that_frozen_cluster_to_the_slab_eV": 17.69, "distance_to_its_periodic_image_ang": 4.5, "atoms_from_its_middle_ang": ["Al 2.82 -1.83 -0.08", "Al 2.82 2.26 -0.08", "Al -0.20 -1.44 -0.01", "Al -0.01 2.08 -0.02", "Al -2.09 0.61 0.26", "Al -3.34 -1.68 -0.07"], "nearest_slab_atoms_ang": ["Ru 4.29 2.32 -1.94", "Ru 1.30 2.33 -1.99", "Ru 4.34 -1.90 -1.92", "Ru -4.79 -1.91 -1.96", "Ru 1.26 -1.91 -1.91", "Ru -1.69 -1.85 -1.91", "Ru -1.78 2.24 -1.78", "Al -3.29 0.19 -2.09", "Al -0.20 0.24 -2.11", "Al 2.81 0.20 -2.03", "Al 2.80 -4.00 -1.95", "Al 2.78 4.46 -1.97", "Al -0.26 4.36 -1.92", "Al -0.23 -4.00 -1.93"]}, "heaped": {"shape": "three-dimensional", "raised_atoms": 1, "distances_between_neighbours_ang": [2.55, 2.56, 2.6, 2.65, 2.88, 2.92, 3.08, 3.46], "each_atom's_nearest_in_the_slab_ang": ["Ru 2.42, Ru 2.49", "Ru 2.38, Ru 2.40", "Ru 2.54, Al 2.61, Al 2.89", "Ru 2.34, Ru 2.50", "Ru 2.38, Ru 2.55", "Ru 3.69"], "heights_over_the_clean_slab's_highest_atom_but_H_ang": [2.05, 1.86, 2.1, 1.87, 1.95, 3.82], "largest_move_of_a_slab_atom_but_H_ang": 0.22, "bader_charge_e": 4.45, "atoms'_Hirshfeld_moments_muB": [0.0, 0.0, 0.0, 0.0, 0.0, 0.0], "moment_of_the_cell_muB": 0.0, "work_function_eV": 4.21, "binding_within_the_cluster_lifted_off_and_frozen_eV": 10.38, "binding_of_that_frozen_cluster_to_the_slab_eV": 15.78, "distance_to_its_periodic_image_ang": 4.9, "atoms_from_its_middle_ang": ["Al 0.69 -1.12 -0.23", "Al 3.60 -1.24 -0.42", "Al -1.24 1.27 -0.18", "Al 0.80 2.95 -0.40", "Al -2.76 -1.18 -0.32", "Al -1.08 -0.68 1.55"], "nearest_slab_atoms_ang": ["Ru 2.18 2.98 -2.30", "Ru -4.08 -1.22 -2.30", "Ru 5.14 -1.23 -2.23", "Ru 2.04 -1.28 -2.23", "Ru -0.94 -1.17 -2.10", "Ru -1.00 2.88 -2.13", "Al -2.54 0.83 -2.40", "Al 0.55 4.99 -2.26", "Al 3.57 0.84 -2.30", "Al 3.60 -3.35 -2.28", "Al 0.63 0.89 -2.35", "Al -2.45 -3.26 -2.26", "Al 0.51 -3.36 -2.26"]}}, "lone_adatom": {"binding_against_the_free_atom_eV": {"PBEsol": 4.59, "r²SCAN+rVV10": 4.54, "RPBE": 3.77}, "in_PBEsol": {"each_atom's_nearest_in_the_slab_ang": ["Ru 2.39, Ru 2.39"], "heights_over_the_clean_slab's_highest_atom_but_H_ang": [1.83], "largest_move_of_a_slab_atom_but_H_ang": 0.08, "bader_charge_e": 0.98, "atoms'_Hirshfeld_moments_muB": [0.0], "moment_of_the_cell_muB": 0.0, "work_function_eV": 4.56}}, "free_atom's_unpaired_electrons": {"PBEsol": 1.0, "r²SCAN+rVV10": 1.0, "RPBE": 1.0}, "bulk_metal_cohesive_energy_eV": {"PBEsol": 3.81, "r²SCAN+rVV10": 3.74, "RPBE": 3.16}, "clean_slab_in_PBEsol": {"work_function_eV": 4.78}, "other_runs": "Those of the lone adatom, the clean slab and the other references are in this pair's record of two atoms, and each smaller cluster's in its own.", "notes_on_the_results": {"doubts": ["With 4, 5 and 6 Al a learned potential gave a lower structure that came too near its periodic image, such as an endless chain, so a larger cell may hold a lower and longer shape.", "The program questioned the state or energy of the lone adatom in r²SCAN+rVV10 (unconfirmed_state), the heaped cluster in r²SCAN+rVV10 (unconfirmed_state) and the clean slab in r²SCAN+rVV10 (lower_energy_magnetic_state).", "The clean slab is magnetic in r²SCAN+rVV10, which may be an artefact, and the energies there include whatever of that magnetism the metal quenches."]}, "run_times": ["relaxations with a learned potential, and not DFT, 5 runs (70 atoms): 1 to 19 s each on one shared H100.", "search for a cluster's structures on the learned potential PET-MAD-S v1.6.0 (70 atoms): 590 s on 8 vCPUs (AMD EPYC).", "search for a cluster's structures on the learned potential PET-OMat-S v1.0.0 (70 atoms): 310 s on 8 vCPUs (AMD EPYC).", "PBEsol points of a first look at a cluster, in the DFT code, 8 runs (70 atoms): 9 to 12 s each on one H100.", "PBEsol points of a first look at a cluster (first steps chosen on PET-OMat-S v1.0.0, corrected to them), in the DFT code, 8 runs (70 atoms): 14 to 23 s each on one H100.", "PBEsol points of a first look at a cluster (first steps chosen on PET-MAD-S v1.6.0, corrected to them), in the DFT code, 6 runs (70 atoms): 16 to 20 s each on one H100.", "PBEsol points that relax a cluster, with the search for lower states (first steps chosen on PET-OMat-S v1.0.0, corrected to them), in the DFT code (70 atoms): 25 s on one H100.", "PBEsol points that relax a cluster, with the search for lower states, in the DFT code, 2 runs (70 atoms): 16 s each on one H100.", "r²SCAN+rVV10 points that relax a cluster, with the search for lower states, in the DFT code, 2 runs (70 atoms): 37 to 52 s each on one H100.", "RPBE points that relax a cluster, with the search for lower states, in the DFT code, 2 runs (70 atoms): 19 to 20 s each on one H100.", "PBEsol single points of a cluster lifted off its slab, with the search for lower states, in the DFT code, 2 runs (6 atoms): 9 to 10 s each on one H100."]}